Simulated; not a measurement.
{"series": "Pairs of Ti on a site of Hf with a defect on a site of Hf in zircon-type HfSiO4, at the charge 0", "what_changes": "the partner", "about": "These values are gathered from the members' own records, and the series may have further members that aren't given here. A pair of members is compared in the methods that have both. The methods disagree on it if two put it in opposite orders, each by more than any stated margin, and it's otherwise too close to tell if one is within that margin. Signs are counted likewise. A percentage is null where the mean size is within the margin. Agreement between methods doesn't show that they're right.", "quantities": [{"quantity": "the relaxation volume, in Å³", "methods_and_checks": ["Plane-wave PAW DFT, from supercells' stresses, with each method on its own lattice. Against measurements, and as a share of their mean size, HSE06 missed the volumes of 12 dopants in Si, Ge, GaAs and diamond by 20% on average, the pressure shifts of 16 levels in Si, Ge, GaAs and InP by 19%, and the traceless dipoles of 6 defects in Si and diamond by 26%, with every clear sign right. Most of those levels' shifts are largely the band's own. No other host was checked, and so no oxide or nitride."], "members": [{"member": "La on a site of Hf", "HSE06": 11.6, "DD-r²SCAN": 11.6, "r²SCAN": 12.0, "HSEsol": 10.8}, {"member": "Si on a site of Hf", "HSE06": -14.5, "DD-r²SCAN": -15.1, "r²SCAN": -14.8}, {"member": "Y on a site of Hf", "HSE06": 2.7, "DD-r²SCAN": 3.0, "HSEsol": 2.2}, {"member": "a vacancy of Hf", "HSE06": -2.7, "DD-r²SCAN": -4.5, "r²SCAN": -3.9}], "agreement": {"margin": 0.7, "all methods": {"on_each_member's_sign": {"agree": 4, "disagree": 0}, "on_each_pair's_order": {"agree": 6, "disagree": 0}}, "DD-r²SCAN against HSE06": {"on_each_member's_sign": {"agree": 4, "disagree": 0}, "on_each_pair's_order": {"agree": 6, "disagree": 0}, "mean_difference": -0.525, "mean_absolute_difference_as_percent_of_the_mean_size": 8.6, "mean_absolute_difference_in_changes_between_members_as_percent_of_their_mean_size": 8.2}, "r²SCAN against HSE06": {"on_each_member's_sign": {"agree": 3, "disagree": 0}, "on_each_pair's_order": {"agree": 3, "disagree": 0}, "mean_difference": -0.367, "mean_absolute_difference_as_percent_of_the_mean_size": 6.6, "mean_absolute_difference_in_changes_between_members_as_percent_of_their_mean_size": 6.1}, "HSEsol against HSE06": {"on_each_member's_sign": {"agree": 2, "disagree": 0}, "on_each_pair's_order": {"agree": 1, "disagree": 0}, "mean_difference": -0.65, "mean_absolute_difference_as_percent_of_the_mean_size": 9.1, "mean_absolute_difference_in_changes_between_members_as_percent_of_their_mean_size": 3.4}}}]}